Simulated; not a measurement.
{"series": "Rh clusters on hydroxylated monoclinic HfO₂(-111), with 2.3 terminal OH and 2.3 bridging OH per nm²", "what_changes": "the number of atoms", "about": "These values are gathered from the members' own records, and the series may have further members that aren't given here. A pair of members is compared in the methods that have both. The methods disagree on it if two put it in opposite orders, each by more than any stated margin, and it's otherwise too close to tell if one is within that margin. Signs are counted likewise. A percentage is null where the mean size is within the margin. Agreement between methods doesn't show that they're right.", "quantities": [{"quantity": "heaped less flat, for the whole cluster (positive if flat is lower), in eV", "methods_and_checks": ["Slab DFT in our DFT code, on the lowest flat and heaped clusters that a search with learned potentials and DFT found. Each semilocal method relaxed those, and any hybrid's or VASP's values are single points. A positive binding is a gain. One that breaks or much stretches a bond of the slab counts as reacted, and is used only where no other was found, or where most clusters react. A cluster is heaped if an atom sits on top of others, or stands over 1.2 Å above one and clearly further from the slab, so an upright one counts. Any other is called flat, and can be tilted, puckered or even three-dimensional. Either may be a saddle. This method missed our own marks against measurements. In r²SCAN+rVV10, dimers' binding on metals had a median error of 47% (0.09 eV; always guessing the measured median gives 34%), too strong in 6 of 14, with the right sign in 10 of 11 changes over 0.1 eV. Lone atoms' binding, nearly all on metals, had a median error of 26% (0.53 eV; always guessing the measured median gives 15%), too strong in 21 of 26, with the right sign in 48 of 62 changes over 0.1 eV. Whether the flat cluster of six is the lower gave the observed wetting in 50 of 59 pairs, and wrongly said 'wets' in 9 and 'does not wet' in 0, while guessing that metals alone are wetted gets 50. No nitride, silica or passivated face was among these. The search can miss a form's lowest cluster, and the slab, its mesh or a sheet's cell can be too small. A search of twice the effort from another seed, on 25 random pairs whose surface mostly stays intact, ended over 0.1 eV lower for 8 of 129 structures and as much higher for 1 (by at most 1.2 eV, or 11% of that one's binding against free atoms). It found 6 forms that the first hadn't, and missed 3. With a denser mesh (and a metal one layer thicker) or a wider sheet, the binding per atom of 12 clusters of four against free atoms moved by at most 0.09 eV (2%). Heaped less flat moved by at most 0.11 eV (10% of its mean size), but for one case whose new search missed the lowest heap, by 2.0 eV."], "members": [{"member": "2 atoms", "note": "A reacted structure lies 0.4 eV lower in r²SCAN+rVV10. Its own record lists doubts.", "r²SCAN+rVV10": 1.23, "PBEsol": 1.34, "rev-vdW-DF2": 1.15}, {"member": "3 atoms", "note": "A reacted structure lies 0.3 eV lower in r²SCAN+rVV10. Its own record lists doubts.", "r²SCAN+rVV10": 0.35, "PBEsol": -0.04, "rev-vdW-DF2": -0.01}, {"member": "4 atoms", "note": "Its flat form's atoms differ in height by 1.1 Å, so that form isn't a level layer. Its own record lists doubts.", "r²SCAN+rVV10": -0.69, "PBEsol": -1.03, "rev-vdW-DF2": -0.96}, {"member": "5 atoms", "note": "Its own record lists doubts.", "r²SCAN+rVV10": -0.53, "rev-vdW-DF2": -0.92}, {"member": "6 atoms", "note": "Its own record lists doubts.", "r²SCAN+rVV10": -1.76, "rev-vdW-DF2": -2.06, "HSE06+D3(BJ)": -1.55}], "agreement": {"margin": 0.05, "all methods": {"on_each_member's_sign": {"agree": 4, "disagree": 0, "too_close_to_tell": 1}, "on_each_pair's_order": {"agree": 9, "disagree": 0, "too_close_to_tell": 1}}, "rev-vdW-DF2 against r²SCAN+rVV10": {"on_each_member's_sign": {"agree": 4, "disagree": 0, "too_close_to_tell": 1}, "on_each_pair's_order": {"agree": 9, "disagree": 0, "too_close_to_tell": 1}, "mean_difference": -0.28, "mean_absolute_difference_as_percent_of_the_mean_size": 30.7, "mean_absolute_difference_in_changes_between_members_as_percent_of_their_mean_size": 10.1}, "PBEsol against r²SCAN+rVV10": {"on_each_member's_sign": {"agree": 2, "disagree": 0, "too_close_to_tell": 1}, "on_each_pair's_order": {"agree": 3, "disagree": 0}, "mean_difference": -0.207, "mean_absolute_difference_as_percent_of_the_mean_size": 37.0, "mean_absolute_difference_in_changes_between_members_as_percent_of_their_mean_size": 26.0}}}, {"quantity": "binding of the last atom, against a lone adatom, in eV", "methods_and_checks": ["Slab DFT in our DFT code, on the lowest flat and heaped clusters that a search with learned potentials and DFT found. Each semilocal method relaxed those, and any hybrid's or VASP's values are single points. A positive binding is a gain. One that breaks or much stretches a bond of the slab counts as reacted, and is used only where no other was found, or where most clusters react. A cluster is heaped if an atom sits on top of others, or stands over 1.2 Å above one and clearly further from the slab, so an upright one counts. Any other is called flat, and can be tilted, puckered or even three-dimensional. Either may be a saddle. This method missed our own marks against measurements. In r²SCAN+rVV10, dimers' binding on metals had a median error of 47% (0.09 eV; always guessing the measured median gives 34%), too strong in 6 of 14, with the right sign in 10 of 11 changes over 0.1 eV. Lone atoms' binding, nearly all on metals, had a median error of 26% (0.53 eV; always guessing the measured median gives 15%), too strong in 21 of 26, with the right sign in 48 of 62 changes over 0.1 eV. Whether the flat cluster of six is the lower gave the observed wetting in 50 of 59 pairs, and wrongly said 'wets' in 9 and 'does not wet' in 0, while guessing that metals alone are wetted gets 50. No nitride, silica or passivated face was among these. The search can miss a form's lowest cluster, and the slab, its mesh or a sheet's cell can be too small. A search of twice the effort from another seed, on 25 random pairs whose surface mostly stays intact, ended over 0.1 eV lower for 8 of 129 structures and as much higher for 1 (by at most 1.2 eV, or 11% of that one's binding against free atoms). It found 6 forms that the first hadn't, and missed 3. With a denser mesh (and a metal one layer thicker) or a wider sheet, the binding per atom of 12 clusters of four against free atoms moved by at most 0.09 eV (2%). Heaped less flat moved by at most 0.11 eV (10% of its mean size), but for one case whose new search missed the lowest heap, by 2.0 eV."], "members": [{"member": "2 atoms", "note": "A reacted structure lies 0.4 eV lower in r²SCAN+rVV10. Its own record lists doubts.", "r²SCAN+rVV10": 0.43, "PBEsol": 0.51, "rev-vdW-DF2": 0.42, "HSE06+D3(BJ)": 0.17}, {"member": "3 atoms", "note": "A reacted structure lies 0.3 eV lower in r²SCAN+rVV10. Its own record lists doubts.", "r²SCAN+rVV10": 0.77, "PBEsol": 0.51, "rev-vdW-DF2": 0.68}, {"member": "4 atoms", "note": "Its flat form's atoms differ in height by 1.1 Å, so that form isn't a level layer. Its own record lists doubts.", "r²SCAN+rVV10": 1.4, "PBEsol": 2.34, "rev-vdW-DF2": 2.03}, {"member": "5 atoms", "note": "Its own record lists doubts.", "r²SCAN+rVV10": 1.22, "rev-vdW-DF2": 1.43}, {"member": "6 atoms", "note": "Its own record lists doubts.", "r²SCAN+rVV10": 1.45, "rev-vdW-DF2": 1.54}], "agreement": {"margin": 0.05, "all methods": {"on_each_member's_sign": {"agree": 5, "disagree": 0}, "on_each_pair's_order": {"agree": 8, "disagree": 0, "too_close_to_tell": 2}}, "rev-vdW-DF2 against r²SCAN+rVV10": {"on_each_member's_sign": {"agree": 5, "disagree": 0}, "on_each_pair's_order": {"agree": 9, "disagree": 0, "too_close_to_tell": 1}, "mean_difference": 0.166, "mean_absolute_difference_as_percent_of_the_mean_size": 19.5, "mean_absolute_difference_in_changes_between_members_as_percent_of_their_mean_size": 62.2}, "PBEsol against r²SCAN+rVV10": {"on_each_member's_sign": {"agree": 3, "disagree": 0}, "on_each_pair's_order": {"agree": 2, "disagree": 0, "too_close_to_tell": 1}, "mean_difference": 0.253, "mean_absolute_difference_as_percent_of_the_mean_size": 49.2, "mean_absolute_difference_in_changes_between_members_as_percent_of_their_mean_size": 123.7}}}, {"quantity": "energy per atom over the bulk metal, in eV", "methods_and_checks": ["Slab DFT in our DFT code, on the lowest flat and heaped clusters that a search with learned potentials and DFT found. Each semilocal method relaxed those, and any hybrid's or VASP's values are single points. A positive binding is a gain. One that breaks or much stretches a bond of the slab counts as reacted, and is used only where no other was found, or where most clusters react. A cluster is heaped if an atom sits on top of others, or stands over 1.2 Å above one and clearly further from the slab, so an upright one counts. Any other is called flat, and can be tilted, puckered or even three-dimensional. Either may be a saddle. This method missed our own marks against measurements. In r²SCAN+rVV10, dimers' binding on metals had a median error of 47% (0.09 eV; always guessing the measured median gives 34%), too strong in 6 of 14, with the right sign in 10 of 11 changes over 0.1 eV. Lone atoms' binding, nearly all on metals, had a median error of 26% (0.53 eV; always guessing the measured median gives 15%), too strong in 21 of 26, with the right sign in 48 of 62 changes over 0.1 eV. Whether the flat cluster of six is the lower gave the observed wetting in 50 of 59 pairs, and wrongly said 'wets' in 9 and 'does not wet' in 0, while guessing that metals alone are wetted gets 50. No nitride, silica or passivated face was among these. The search can miss a form's lowest cluster, and the slab, its mesh or a sheet's cell can be too small. A search of twice the effort from another seed, on 25 random pairs whose surface mostly stays intact, ended over 0.1 eV lower for 8 of 129 structures and as much higher for 1 (by at most 1.2 eV, or 11% of that one's binding against free atoms). It found 6 forms that the first hadn't, and missed 3. With a denser mesh (and a metal one layer thicker) or a wider sheet, the binding per atom of 12 clusters of four against free atoms moved by at most 0.09 eV (2%). Heaped less flat moved by at most 0.11 eV (10% of its mean size), but for one case whose new search missed the lowest heap, by 2.0 eV."], "members": [{"member": "2 atoms", "note": "A reacted structure lies 0.4 eV lower in r²SCAN+rVV10. Its own record lists doubts.", "r²SCAN+rVV10": 2.72, "PBEsol": 2.98, "rev-vdW-DF2": 2.85}, {"member": "3 atoms", "note": "A reacted structure lies 0.3 eV lower in r²SCAN+rVV10. Its own record lists doubts.", "r²SCAN+rVV10": 2.54, "PBEsol": 2.9, "rev-vdW-DF2": 2.7}, {"member": "4 atoms", "note": "Its flat form's atoms differ in height by 1.1 Å, so that form isn't a level layer. Its own record lists doubts.", "r²SCAN+rVV10": 2.29, "PBEsol": 2.4, "rev-vdW-DF2": 2.28}, {"member": "5 atoms", "note": "Its own record lists doubts.", "r²SCAN+rVV10": 2.17, "rev-vdW-DF2": 2.15}, {"member": "6 atoms", "note": "Its own record lists doubts.", "r²SCAN+rVV10": 2.06, "PBEsol": 2.18, "rev-vdW-DF2": 2.05}], "agreement": {"margin": 0.04, "all methods": {"on_each_member's_sign": {"agree": 5, "disagree": 0}, "on_each_pair's_order": {"agree": 10, "disagree": 0}}, "rev-vdW-DF2 against r²SCAN+rVV10": {"on_each_member's_sign": {"agree": 5, "disagree": 0}, "on_each_pair's_order": {"agree": 10, "disagree": 0}, "mean_difference": 0.05, "mean_absolute_difference_as_percent_of_the_mean_size": 2.8, "mean_absolute_difference_in_changes_between_members_as_percent_of_their_mean_size": 29.6}, "PBEsol against r²SCAN+rVV10": {"on_each_member's_sign": {"agree": 4, "disagree": 0}, "on_each_pair's_order": {"agree": 6, "disagree": 0}, "mean_difference": 0.212, "mean_absolute_difference_as_percent_of_the_mean_size": 8.8, "mean_absolute_difference_in_changes_between_members_as_percent_of_their_mean_size": 39.9}}}]}